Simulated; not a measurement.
{"material": "amorphous Al₄₂Si₄₀Ta₁₈ oxynitride with 21% N", "family": "silicate, aluminate and oxynitride glasses", "design": {"Al": 42, "Mg": 0, "Sr": 0, "La": 0, "Y": 0, "Sc": 0, "Ta": 18, "Ti": 0, "nitrogen": 21}, "nominal_atomic_percent": {"Al": 15.55, "Si": 14.81, "Ta": 6.66, "O": 49.76, "N": 13.23}, "method": "One small cell of this glass, which a learned potential quenched from the melt. r²SCAN in the DFT code relaxed the atoms without spin, in a cell whose volume the potential had set, and HSE06 was run on the result. A gap lies between a cell's highest filled and lowest empty levels at Γ, so tail and defect states count. The formation energy is from the elements' crystals and O₂ and N₂ molecules, with no correction. The quench is many orders of magnitude faster than any real melt's, and the glass has no hydrogen or pores, so a deposited film may be denser or lighter. This composition may crystallise, unmix or lose nitrogen when it is really melted.", "check_against_measurements": "None of these values has been checked against measurements.", "atoms_in_the_cell": {"Al": 13, "N": 10, "O": 41, "Si": 12, "Ta": 5}, "shows_crystalline_order": false, "formation_energy_ev_per_atom": -2.557, "r2scan_gap_ev": 3.297, "hse06_gap_ev": 4.259, "relaxation": {"converged": true, "steps": 8, "energy_change_ev": -0.218, "largest_force_left_ev_per_angstrom": 0.048}, "structure_from_the_learned_potential": {"cubic_cell_side_angstrom": 10.218, "positions_angstrom": {"Al": [[0.972, 7.298, 10.183], [0.675, 1.444, 7.404], [2.717, 3.277, 2.395], [1.647, 1.197, 0.158], [6.029, 9.772, 9.583], [9.067, 9.544, 0.486], [6.915, 7.19, 0.786], [7.923, 7.413, 8.272], [2.0, 6.207, 5.107], [3.55, 6.386, 2.025], [7.422, 7.004, 3.58], [2.723, 0.123, 5.643], [3.681, 1.988, 8.212]], "N": [[7.574, 5.717, 5.06], [10.063, 0.91, 0.282], [1.357, 2.954, 1.061], [8.561, 3.662, 0.888], [5.975, 0.483, 1.01], [3.147, 6.885, 3.779], [7.478, 3.404, 8.298], [4.303, 3.615, 7.596], [0.421, 5.096, 4.873], [7.538, 8.68, 9.772]], "O": [[1.05, 7.447, 5.97], [7.61, 6.123, 9.71], [3.737, 8.929, 5.581], [8.979, 7.598, 4.235], [1.225, 8.054, 8.596], [0.073, 2.631, 3.45], [7.512, 1.984, 5.63], [3.48, 1.541, 6.423], [9.199, 8.254, 7.136], [7.015, 8.354, 2.307], [0.429, 5.574, 0.071], [3.447, 4.712, 1.928], [6.51, 0.579, 3.683], [5.269, 2.738, 4.589], [6.138, 0.673, 8.198], [7.154, 5.727, 2.174], [0.111, 3.513, 8.906], [4.555, 8.841, 9.361], [7.492, 3.072, 3.186], [2.453, 0.094, 1.255], [1.982, 1.495, 8.639], [5.042, 5.193, 5.614], [8.451, 0.325, 2.004], [9.24, 1.057, 7.779], [0.739, 2.55, 6.063], [1.204, 9.986, 6.677], [2.672, 5.213, 6.495], [2.516, 4.457, 9.215], [2.701, 7.2, 0.555], [5.75, 7.481, 4.55], [4.029, 6.367, 8.563], [2.452, 3.443, 4.252], [4.184, 1.9, 9.887], [5.869, 3.357, 1.238], [3.946, 1.833, 2.291], [9.03, 5.846, 7.626], [2.374, 0.527, 3.967], [6.53, 7.085, 7.18], [5.075, 6.888, 0.856], [4.29, 9.252, 2.991], [10.035, 8.182, 0.831]], "Si": [[6.709, 2.093, 4.244], [3.228, 0.257, 2.638], [7.211, 4.063, 1.874], [6.895, 10.048, 2.283], [0.777, 3.419, 4.722], [4.19, 8.143, 4.254], [0.616, 8.482, 7.179], [4.083, 7.398, 9.818], [1.168, 4.136, 10.006], [3.401, 4.998, 7.997], [5.095, 1.929, 0.98], [6.189, 6.328, 5.802]], "Ta": [[9.314, 6.335, 5.63], [9.609, 2.185, 1.65], [4.006, 3.571, 5.691], [8.669, 4.543, 9.151], [7.547, 1.728, 7.505]]}}, "structure_relaxed_by_dft": {"cubic_cell_side_angstrom": 10.218, "positions_angstrom": {"Al": [[0.964, 7.31, 0.001], [0.697, 1.423, 7.388], [2.701, 3.282, 2.39], [1.609, 1.222, 0.179], [6.05, 9.753, 9.575], [9.086, 9.535, 0.506], [6.93, 7.177, 0.771], [7.919, 7.386, 8.271], [2.009, 6.206, 5.108], [3.537, 6.391, 2.021], [7.447, 7.008, 3.575], [2.738, 0.135, 5.638], [3.644, 2.014, 8.215]], "N": [[7.587, 5.762, 5.066], [10.044, 0.915, 0.301], [1.355, 2.946, 1.075], [8.525, 3.603, 0.862], [5.969, 0.474, 0.999], [3.162, 6.883, 3.781], [7.48, 3.385, 8.222], [4.289, 3.63, 7.6], [0.443, 5.108, 4.869], [7.554, 8.653, 9.776]], "O": [[1.07, 7.434, 5.983], [7.592, 6.079, 9.723], [3.737, 8.934, 5.584], [9.036, 7.583, 4.147], [1.163, 8.041, 8.611], [0.065, 2.639, 3.463], [7.58, 1.921, 5.597], [3.474, 1.553, 6.446], [9.191, 8.238, 7.09], [7.004, 8.352, 2.313], [0.45, 5.599, 0.126], [3.406, 4.719, 1.889], [6.487, 0.579, 3.671], [5.285, 2.707, 4.642], [6.239, 0.657, 8.207], [7.159, 5.716, 2.18], [0.084, 3.546, 8.928], [4.549, 8.858, 9.355], [7.495, 3.065, 3.202], [2.435, 0.093, 1.247], [1.968, 1.497, 8.653], [5.05, 5.208, 5.608], [8.439, 0.306, 2.016], [9.276, 1.016, 7.813], [0.744, 2.562, 6.072], [1.222, 9.975, 6.675], [2.691, 5.213, 6.505], [2.483, 4.451, 9.217], [2.71, 7.232, 0.558], [5.758, 7.499, 4.561], [4.016, 6.395, 8.567], [2.456, 3.46, 4.25], [4.215, 1.931, 9.86], [5.854, 3.359, 1.262], [3.942, 1.838, 2.274], [8.983, 5.846, 7.607], [2.398, 0.551, 3.966], [6.505, 7.09, 7.193], [5.078, 6.904, 0.856], [4.266, 9.24, 2.976], [10.056, 8.198, 0.892]], "Si": [[6.718, 2.076, 4.254], [3.222, 0.258, 2.623], [7.215, 4.05, 1.877], [6.885, 10.045, 2.279], [0.775, 3.428, 4.714], [4.183, 8.151, 4.257], [0.61, 8.465, 7.169], [4.084, 7.423, 9.829], [1.139, 4.156, 10.046], [3.386, 5.015, 8.02], [5.094, 1.926, 0.973], [6.202, 6.35, 5.805]], "Ta": [[9.327, 6.381, 5.581], [9.543, 2.145, 1.681], [4.014, 3.611, 5.704], [8.644, 4.535, 9.069], [7.604, 1.684, 7.469]]}}, "run_times": ["a learned potential's quench at 7 K/ps in LAMMPS, 4 melts to a run, 4 runs (400 to 402 atoms): 4,178 to 4,862 s each on 4 vCPUs (AMD EPYC).", "a learned potential's quench of 6 small cells in LAMMPS (84 atoms): 255 s on 4 vCPUs (AMD EPYC).", "r²SCAN relaxation, 6 runs (78 to 84 atoms): 41 to 93 s each on 16 vCPUs (Intel Xeon).", "r²SCAN single point, 6 runs (78 to 84 atoms): 8 to 22 s each on 16 vCPUs (AMD EPYC, Intel Xeon).", "HSE06 single point, 6 runs (78 to 84 atoms): 13 to 45 s each on 16 vCPUs (AMD EPYC, Intel Xeon)."]}